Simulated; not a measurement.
{"material": "P4₃2₁2 ZnP₂(001) on I-42m Zr₃GeO₈(001)", "family": "junctions of semiconductors and insulators", "design": {"substrate": "Zr3GeO8", "film": "ZnP2", "fit": 1}, "method": "One abrupt interface between two stoichiometric slabs in vacuum, at 0 K, with the film strained to the substrate. Indices are on the axes of each space group's standard setting. Each crystal was relaxed beforehand in r²SCAN+rVV10 in VASP. The learned potential PET-MAD ranked its faces and endings, and with D3 chose the arrangement, and but for magnetic metals and some other magnets set the film's thinning and inner displacements and each slab's far face, which DFT holds as they are. r²SCAN+rVV10 in our DFT code (PAW, 480 eV, dipole correction) relaxed up to 6 Å on each side of the interface, and the same atoms of each slab alone, for up to three pairs of endings. The values are those of the pair with the highest work of separation less the cost of its two cuts, which is the potential's less what the bare slabs gain in DFT. Band edges are those of the unstrained bulk crystals in HSE06, plus any spin–orbit shift from r²SCAN in VASP, lined up by the atoms' potentials in each slab's middle, and followed to the interface along any field there.", "check_against_measurements": {"summary": "The valence offsets were compared with published measurements on 103 pairs, whatever face was measured, and the conduction offsets on 40, many of them derived from measured gaps. They were 0.91 and 0.93 eV off (root mean square). Half of the valence offsets were within 0.38 eV, but 19 missed by over 1 eV, and the worst by 3.9 eV. Sorted afterwards, those with a face that is said to be made neutral by a partly filled plane, or with a warning of a field, did no better than predicting no change, and those with a gap of over 6 eV were about 1.2 eV off. The work and the dipole are unchecked. About a fifth of the library was added after this comparison: most of its magnets, ordered alloys and semimetals, every crystal of over 24 atoms, and those with Pr, Nd or a noble gas.", "properties": {"valence offset": {"bar": "missed, with a mean error in a change of 0.92 eV, against a bar of 0.35 and 1.76 for predicting no change", "least_change_taken_as_resolved": "0.95 eV"}, "conduction offset": {"bar": "missed, with a mean error in a change of 0.70 eV, against a bar of 0.35 and 1.42 for predicting no change", "least_change_taken_as_resolved": "0.95 eV"}}}, "known_limit": "Our DFT code often warns that a k-mesh, which is shifted off Γ, lacks the crystal's symmetry. For 107 bulk crystals with that warning, the HSE06 gaps were within 0.1 eV of VASP's. Its effect on the slabs is untested.", "warnings": ["Nothing tests how far the two crystals would react in time, or whether this interface could be grown. Other faces, endings or oxygen contents can give very different values."], "substrate": {"formula": "Zr3GeO8", "space_group": "I-42m", "lattice_lengths_A": [5.009, 5.009, 10.454], "face": "(001)", "cells_in_the_ending": 1, "outer_planes_before_relaxing": "O₂, ZrGe at 0.9 Å, O₂ at 1.9 Å, O₂ at 2.6 Å", "on_the_relaxed_bare_face": "each element's outermost atom lies at a depth of 0.0 Å for O, 0.7 Å for Ge and 0.9 Å for Zr", "hse06_gap_eV": 5.72, "r2scan_rvv10_gap_without_spin_orbit_coupling_eV": 4.58, "spin_orbit_coupling_included": true, "bare_ionisation_energy_eV": 8.66, "bare_electron_affinity_eV": 2.94}, "film": {"formula": "ZnP2", "space_group": "P4_32_12", "lattice_lengths_A": [5.037, 5.037, 18.366], "face": "(001)", "cells_in_the_ending": 1, "outer_planes_before_relaxing": "ZnP, P₂ at 1.4 Å, ZnP at 2.7 Å", "on_the_relaxed_bare_face": "each element's outermost atom lies at a depth of 0.0 Å for P and 0.4 Å for Zn", "note": "The lattice lengths are the unstrained crystal's, and the bare levels the strained film's.", "hse06_gap_eV": 2.12, "r2scan_rvv10_gap_without_spin_orbit_coupling_eV": 1.59, "spin_orbit_coupling_included": true, "bare_ionisation_energy_eV": 5.37, "bare_electron_affinity_eV": 3.25}, "fit": "1 cell of ZnP₂(001) on 1 of Zr₃GeO₈(001), with [010] along [100], in 25.1 Å² and 72 atoms; the film is strained by −0.5% and −0.5% in the plane and +0.4% along its normal", "values": {"valence_offset_eV": 3.3, "conduction_offset_eV": -0.29, "work_of_separation_J_per_m2": 0.83, "shortest_distance_across_A": 2.1, "interface_dipole_eV": 0.02, "alignment": "straddling (type I), with the lower conduction edge in ZnP₂ and the higher valence edge in ZnP₂"}, "standard_errors": {}, "definitions": {"valence_offset_eV": "The film's valence edge less the substrate's.", "conduction_offset_eV": "The film's conduction edge less the substrate's.", "work_of_separation_J_per_m2": "The energy to part the interface into two relaxed slabs, with the film still strained.", "shortest_distance_across_A": "The shortest distance between an atom of the substrate and one of the film.", "interface_dipole_eV": "How far joining raises the film's levels against the substrate's, from where a common vacuum level puts them."}, "search": ["the learned potential PET-MAD, with D3's dispersion, relaxed 32 placings of 2 pairs of endings, and has a work of separation of 1.02 J/m² for this one", "Zr₃GeO₈ ends, before relaxing and in one cell of its face, in O₂, ZrGe at 0.9 Å, O₂ at 1.9 Å, O₂ at 2.6 Å", "ZnP₂ ends, before relaxing and in one cell of its face, in ZnP, P₂ at 1.4 Å, ZnP at 2.7 Å", "ZnP₂ is chiral, and the search may have laid it in either hand"], "other_endings": ["in the same DFT with Zr₃GeO₈ ending in O₂, Zr₂ at 1.0 Å, O₂ at 1.9 Å, O₂ at 2.6 Å, which ranks 0.05 J/m² behind: valence offset +3.07 eV, conduction offset −0.52 eV, dipole −0.38 eV and work of separation 0.78 J/m², with a bare ionisation energy of 8.82 eV for Zr₃GeO₈ and Zn–O nearest across (its joined cell's furthest atom, of O, moved 0.41 Å)"], "bonding": "shortest distance across 2.10 Å (Zn–O, the film's atom first); contacts within 1.17 times their covalent radii and 0.7 Å of both atoms' shortest: Zn–O 4.0 per nm² at 2.10 Å, P–Zr 4.0 per nm² at 2.86 Å", "structure": {"cell_A": [[5.009, 0.0, 0.0], [0.0, 5.009, 0.0], [0.0, 0.0, 51.84]], "symbols": "O O Zr Zr O O O O Zr Ge O O O O Zr Zr O O O O Zr Ge O O O O Zr Zr O O O O Zr Ge O O O O Zr Zr O O O O Zr Ge O O Zn P P P P Zn Zn P P P P Zn Zn P P P P Zn Zn P P P P Zn", "substrate_atoms": 48, "positions_from_the_learned_potential_A": [[1.16, 1.18, 6.65], [3.84, 3.85, 6.66], [5.0, 2.51, 7.61], [2.5, 0.01, 7.61], [3.5, 1.51, 8.5], [1.5, 3.51, 8.5], [1.07, 1.08, 9.33], [3.94, 3.93, 9.33], [2.5, 2.51, 10.22], [5.01, 0.0, 10.24], [1.08, 3.93, 11.15], [3.93, 1.08, 11.15], [3.49, 3.49, 11.9], [1.52, 1.52, 11.9], [2.5, 0.0, 12.85], [0.0, 2.5, 12.85], [0.99, 4.02, 13.8], [4.02, 0.99, 13.8], [3.57, 3.57, 14.52], [1.44, 1.44, 14.52], [0.0, 0.0, 15.46], [2.5, 2.5, 15.46], [3.57, 1.44, 16.4], [1.44, 3.57, 16.4], [0.99, 0.99, 17.12], [4.02, 4.02, 17.12], [0.0, 2.5, 18.07], [2.5, 0.0, 18.07], [3.49, 1.52, 19.03], [1.52, 3.49, 19.03], [1.07, 1.07, 19.75], [3.94, 3.94, 19.75], [2.5, 2.5, 20.69], [0.0, 0.0, 20.69], [1.08, 3.94, 21.63], [3.95, 1.06, 21.66], [3.48, 3.48, 22.38], [1.53, 1.54, 22.4], [2.51, 5.0, 23.28], [5.0, 2.49, 23.3], [0.95, 4.06, 24.21], [3.94, 1.05, 24.31], [3.6, 3.64, 25.07], [1.32, 1.44, 25.12], [5.0, 4.99, 25.92], [2.46, 2.55, 25.91], [3.49, 1.54, 26.94], [1.4, 3.7, 26.72], [0.62, 0.25, 44.78], [2.27, 1.85, 45.19], [3.63, 0.85, 43.83], [1.28, 3.27, 43.78], [2.83, 4.21, 42.58], [4.5, 2.55, 42.43], [1.93, 4.98, 40.58], [0.26, 1.66, 40.41], [1.13, 3.22, 39.21], [3.65, 0.78, 39.19], [2.75, 2.35, 37.99], [4.42, 4.03, 37.82], [2.0, 1.43, 35.97], [0.31, 4.77, 35.8], [3.75, 0.64, 34.6], [1.19, 3.16, 34.58], [4.64, 2.27, 33.38], [2.94, 3.92, 33.21], [0.54, 1.53, 31.35], [2.14, 4.79, 31.21], [1.3, 3.26, 29.91], [3.82, 0.63, 30.09], [4.7, 4.25, 28.73], [3.21, 2.41, 28.74]], "relaxed_positions_A": [[1.16, 1.18, 6.65], [3.84, 3.85, 6.66], [5.0, 2.51, 7.61], [2.5, 0.01, 7.61], [3.5, 1.51, 8.5], [1.5, 3.51, 8.5], [1.07, 1.08, 9.33], [3.94, 3.93, 9.33], [2.5, 2.51, 10.22], [5.01, 0.0, 10.24], [1.08, 3.93, 11.15], [3.93, 1.08, 11.15], [3.49, 3.49, 11.9], [1.52, 1.52, 11.9], [2.5, 0.0, 12.85], [0.0, 2.5, 12.85], [0.99, 4.02, 13.8], [4.02, 0.99, 13.8], [3.57, 3.57, 14.52], [1.44, 1.44, 14.52], [0.0, 0.0, 15.46], [2.5, 2.5, 15.46], [3.57, 1.44, 16.4], [1.44, 3.57, 16.4], [0.99, 0.99, 17.12], [4.02, 4.02, 17.12], [0.0, 2.5, 18.07], [2.5, 0.0, 18.07], [3.49, 1.52, 19.03], [1.52, 3.49, 19.03], [1.07, 1.07, 19.75], [3.94, 3.94, 19.75], [2.5, 2.5, 20.69], [0.0, 0.0, 20.69], [1.08, 3.94, 21.6], [3.95, 1.06, 21.63], [3.49, 3.48, 22.37], [1.53, 1.53, 22.38], [2.51, 5.0, 23.3], [5.0, 2.5, 23.31], [0.95, 4.06, 24.19], [3.95, 1.04, 24.28], [3.6, 3.63, 25.04], [1.34, 1.43, 25.08], [4.99, 5.0, 25.94], [2.48, 2.54, 25.9], [3.53, 1.52, 26.88], [1.41, 3.69, 26.69], [0.62, 0.25, 44.79], [2.26, 1.84, 45.19], [3.63, 0.84, 43.84], [1.28, 3.27, 43.79], [2.82, 4.2, 42.59], [4.5, 2.54, 42.43], [1.92, 4.97, 40.59], [0.25, 1.65, 40.42], [1.12, 3.22, 39.22], [3.64, 0.77, 39.19], [2.74, 2.34, 38.0], [4.41, 4.02, 37.83], [1.99, 1.43, 35.98], [0.3, 4.76, 35.81], [3.75, 0.63, 34.61], [1.18, 3.15, 34.58], [4.64, 2.25, 33.38], [2.94, 3.91, 33.21], [0.55, 1.53, 31.36], [2.16, 4.78, 31.2], [1.29, 3.28, 29.89], [3.82, 0.66, 30.07], [4.72, 4.29, 28.69], [3.21, 2.44, 28.74]], "largest_force_eV_per_A": 0.068}, "run_times": ["structure search with the learned potential PET-MAD and D3 (72 atoms): 198 s on 16 vCPUs (Intel Xeon).", "r²SCAN+rVV10 potentials and edges of a bulk crystal in our DFT code, 2 runs (12 to 24 atoms): 7 to 9 s each on 16 vCPUs (AMD EPYC, Intel Xeon).", "HSE06 band edges of a bulk crystal in our DFT code (12 atoms): 13 s on 16 vCPUs (AMD EPYC).", "HSE06 band edges of a bulk crystal in our DFT code (24 atoms): 18 s on 60 vCPUs (AMD EPYC).", "r²SCAN+rVV10 relaxation of a slab in our DFT code, 5 runs (24 to 72 atoms): 33 to 233 s each on 16 vCPUs (AMD EPYC).", "r²SCAN+rVV10 single point of a slab in our DFT code, 5 runs (24 to 72 atoms): 13 to 44 s each on 16 vCPUs (AMD EPYC, Intel Xeon)."]}